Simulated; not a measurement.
{"property": "segregation of a dopant, solute or vacancy to a planar fault", "host": "Al3Sc", "host_structure": "L1₂", "fault": "antiphase boundary on (1 1 1), with a shift of 1/2[1 -1 0]", "guest": "Si on a site of Al", "series": ["Guests on sites of Al at the antiphase boundary on (1 1 1), with a shift of 1/2[1 -1 0] in L1₂ Al3Sc"], "definition": "A segregation energy is that of the cell with the guest at a site, less that with it at the reference, 10.6 Å from the fault's middle. A negative one means that the fault binds the guest.", "method": "r²SCAN in VASP 6.6.1, with plane waves and PAW, in a fixed periodic cell of 120 sites, in which the faults lie 24 Å apart and the guest 10.0 Å from its images. The learned potential PET-MAD, which knows no charge, relaxed 15 starts, with the guest or its neighbours pushed off each site. r²SCAN relaxed every atom, from each ideal site, with no shake to break a start's symmetry. It took the PAW files Sc_sv, Al and Si, and our own optimiser moved the atoms. Any Bader charges are critic2's, on VASP's grid, and any moments are within the PAW spheres. The plane waves had a cutoff of 350 eV, with Gaussian smearing of 0.2 eV, and energies are taken to zero width. It was relaxed on 3×3×1 k-points, and its energy is on 7×7×2. Each final structure was run with and without spin, on the coarser mesh, and the lower state kept. PBEsol and RPBE repeated the main sites as single points on r²SCAN's structures, at 350 and 350 eV. The structures were scaled by 0.997 for PBEsol and 1.012 for RPBE, which brings the pure host to that functional's own volume. There is no spin–orbit coupling, and no vibration or temperature. Neighbours are listed out to 3.52 Å, or to 1.22 times the nearest one's distance if that is more. The clean fault's and the perfect crystal's values are from smaller cells, with their own meshes and cutoffs.", "known_errors": "These segregation energies haven't been checked against measurements. Wider or longer cells, or denser k-meshes, moved the energies of ten substitutional solutes in nonmagnetic elemental metals by 0.005 eV (5%) on average, and at most by 0.02. Larger cells weren't tried in compounds. A search with three times the starts and no symmetry changed one of 13 cases drawn at random, none of them an interstitial, by over 0.01 eV. That was Ni in TiN, by 0.06, which can leave its site in several directions. A metal's expansion is an estimate, corrected by the finer mesh's stress and a guessed stiffness, and can differ by 0.05 Å from its relaxed structure's. Any checks and tests that are quoted were made in another program, our DFT code, on like cells. On six nonmagnetic solutes in metals, the two programs' segregation energies differed on average by 0.005 eV (6%) in r²SCAN, and 0.006 (9%) in PBEsol and RPBE.", "segregation_energy_on_the_site_nearest_the_fault's_middle_eV": {"r2SCAN": -0.143, "PBEsol": -0.131, "RPBE": -0.127}, "agreement": "The methods agree on the sign. They span 0.016, or 12% of their mean size.", "sites": [{"height_ang": -1.05, "segregation_energy_eV": {"r2SCAN": -0.143, "PBEsol": -0.131, "RPBE": -0.127}, "r2SCAN": {"without_the_guest": {"neighbours_ang": "1 Al at 2.795, 2 Al at 2.882, 1 Sc at 2.892, 2 Al at 2.897, 1 Sc at 2.900, 1 Al at 2.917, 1 Al at 2.965, 1 Sc at 2.984, 1 Al at 2.989, 1 Sc at 3.034"}, "neighbours_ang": "1 Al at 2.754, 2 Sc at 2.838, 1 Al at 2.871, 1 Al at 2.876, 1 Al at 2.916, 2 Al at 2.926, 1 Sc at 2.967, 1 Sc at 2.981, 1 Al at 3.012, 1 Al at 3.056", "move_off_the_site_ang": 0.04, "bader_charge_e": -1.6, "segregation_on_the_coarser_mesh_eV": -0.161}}, {"height_ang": -1.1, "segregation_energy_eV": {"r2SCAN": -0.009, "PBEsol": -0.034, "RPBE": -0.053}, "r2SCAN": {"without_the_guest": {"neighbours_ang": "1 Al at 2.862, 2 Al at 2.881, 2 Sc at 2.893, 2 Al at 2.898, 2 Al at 2.917, 1 Sc at 2.929, 2 Al at 2.946"}, "neighbours_ang": "2 Al at 2.759, 1 Sc at 2.781, 2 Sc at 2.799, 2 Al at 2.827, 2 Al at 2.982, 1 Al at 2.995, 2 Al at 3.121", "move_off_the_site_ang": 0.25, "bader_charge_e": -1.6, "segregation_on_the_coarser_mesh_eV": -0.016}}, {"height_ang": -3.53, "segregation_energy_eV": {"r2SCAN": -0.143}, "r2SCAN": {"without_the_guest": {"neighbours_ang": "1 Sc at 2.831, 1 Al at 2.870, 1 Al at 2.880, 3 Sc at 2.888, 2 Al at 2.897, 1 Al at 2.904, 1 Al at 2.909, 1 Al at 2.946, 1 Al at 2.965"}, "neighbours_ang": "1 Sc at 2.757, 1 Sc at 2.813, 1 Sc at 2.821, 1 Sc at 2.831, 2 Al at 2.888, 1 Al at 2.893, 1 Al at 2.905, 1 Al at 2.912, 1 Al at 2.930, 1 Al at 3.004, 1 Al at 3.013", "move_off_the_site_ang": 0.03, "bader_charge_e": -1.5, "segregation_on_the_coarser_mesh_eV": -0.157}}, {"height_ang": -10.62, "role": "the reference", "stands_at_eV": 0.0, "r2SCAN": {"without_the_guest": {"neighbours_ang": "1 Sc at 2.883, 5 Al at 2.890, 3 Sc at 2.890, 3 Al at 2.895"}, "neighbours_ang": "1 Sc at 2.817, 3 Sc at 2.829, 7 Al at 2.908, 1 Al at 2.915", "move_off_the_site_ang": 0.0, "bader_charge_e": -1.6}}, {"height_ang": -10.62, "segregation_energy_eV": {"r2SCAN": 0.003}, "r2SCAN": {"without_the_guest": {"neighbours_ang": "1 Sc at 2.883, 4 Al at 2.889, 3 Sc at 2.889, 4 Al at 2.894"}, "neighbours_ang": "1 Sc at 2.820, 3 Sc at 2.830, 8 Al at 2.909", "move_off_the_site_ang": 0.0, "bader_charge_e": -1.6, "segregation_on_the_coarser_mesh_eV": 0.015}}], "relaxation_volume_at_the_reference_from_the_cell's_pressure_r2SCAN_ang3": -3.5, "clean_fault_r2SCAN": {"energy_mJ_per_m2": 604, "expansion_along_the_normal_ang": 0.19, "volume_for_each_site_ang3": 17.21}, "perfect_crystal_r2SCAN": {"space_group": "Pm-3m (221)", "unstrained_cell_to_which_the_indices_refer": {"a_ang": 4.086, "b_ang": 4.086, "c_ang": 4.086, "alpha": 90.0, "beta": 90.0, "gamma": 90.0}, "bulk_modulus_at_fixed_shape_and_sites_GPa": 94}, "structures_r2SCAN": {"about": "The atoms are those nearest the guest, in Å from it, with z along the fault's normal.", "cell_ang": [[8.668, -5.004, 0.0], [0.0, 10.009, 0.0], [-1.323, -0.764, 23.809]], "at_a_height_of_-1.05_ang": ["Si 0.000 0.000 0.000", "Al -1.363 -0.782 2.262", "Sc -1.421 -2.443 -0.244", "Sc 1.407 2.455 -0.232", "Al 2.870 -0.014 -0.085", "Al 1.447 -2.485 -0.037", "Al 1.555 -0.783 2.339", "Al -1.475 2.526 -0.038", "Al -2.927 0.010 -0.073", "Sc -1.450 0.811 -2.459", "Sc 0.079 1.693 2.452", "Al 1.425 0.815 -2.525", "Al -0.014 -1.685 -2.549", "Al 0.078 -3.295 2.268", "Al -2.817 1.711 2.272", "Al 2.970 1.709 2.268", "Al 2.857 -1.676 -2.508", "Al -0.035 3.326 -2.502", "Al -2.926 -1.672 -2.505", "Al -4.250 -0.781 2.320", "Sc -2.802 -3.282 2.456", "Sc 0.095 -1.606 4.727", "Sc 4.323 -2.497 -0.236", "Al -1.353 4.215 2.323", "Al -0.016 5.009 -0.076", "Al -1.363 0.886 4.740", "Sc 4.304 0.826 -2.498", "Al 2.872 3.336 -2.498", "Al 1.549 0.894 4.741", "Sc 1.415 -4.177 -2.495"], "at_the_reference": ["Si 0.000 0.000 0.000", "Sc 1.411 -0.818 2.297", "Sc -1.415 0.818 -2.308", "Sc -1.415 -2.450 -0.003", "Sc 1.414 2.451 -0.003", "Al 1.458 -2.515 -0.012", "Al 2.908 -0.005 -0.011", "Al 0.015 -1.677 -2.376", "Al 1.461 0.828 -2.376", "Al -1.459 2.516 0.012", "Al -2.909 0.006 0.013", "Al -0.014 1.680 2.375", "Al -1.464 -0.832 2.379", "Al 2.880 1.668 2.363", "Al -2.886 -1.666 -2.360", "Al -0.007 -3.332 2.363", "Al 0.001 3.334 -2.360", "Al 2.894 -1.669 -2.364", "Al -2.900 1.671 2.366", "Al 2.882 -3.331 2.359", "Al -2.882 3.334 -2.361", "Al 1.441 0.830 4.717", "Al -2.892 -3.333 2.355", "Sc 1.452 -0.833 -4.714", "Sc -1.450 4.172 2.350", "Al 0.009 -1.659 4.721", "Al -0.001 -5.004 0.001", "Sc 4.334 -2.502 -0.003", "Al 2.891 3.335 -2.357", "Sc 1.447 -4.172 -2.360"]}, "run_times": ["r²SCAN relaxation of the perfect crystal, in VASP (4 atoms): 449 s on 16 vCPUs (AMD EPYC).", "a search of a boundary's structures on the learned potential PET-MAD (40 atoms): 44 s on 16 vCPUs (AMD EPYC).", "r²SCAN relaxation of a fault, with single points of it and of the perfect crystal, in VASP (40 atoms): 6,712 s on 32 vCPUs (AMD EPYC).", "a search of a guest's sites and forms on the learned potential PET-MAD (120 atoms): 66 s on 16 vCPUs (AMD EPYC).", "r²SCAN runs of the wide cell without a guest, in VASP, 2 runs (120 atoms): 6,380 to 8,049 s each on 32 vCPUs (AMD EPYC).", "r²SCAN relaxation and single point of a guest at one site, in VASP, 5 runs (120 atoms): 4,885 to 11,860 s each on 32 vCPUs (AMD EPYC, Intel Xeon).", "PBEsol search for the perfect crystal's volume, in VASP (4 atoms): 79 s on 16 vCPUs (AMD EPYC).", "PBEsol single points on r²SCAN's structures, in VASP, 3 runs (120 atoms): 2,394 to 5,279 s each on 32 vCPUs (AMD EPYC, Intel Xeon).", "RPBE search for the perfect crystal's volume, in VASP (4 atoms): 104 s on 16 vCPUs (AMD EPYC).", "RPBE single points on r²SCAN's structures, in VASP, 3 runs (120 atoms): 3,412 to 4,802 s each on 32 vCPUs (AMD EPYC)."]}